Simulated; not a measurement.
{"property": "local vibrational modes of a defect", "host": "zircon, ZrSiO₄", "formula": "ZrSiO4", "defect": "a vacancy of O paired with an interstitial H", "symbol": "v_O–H_i", "charge": "-3", "space_group_of_the_host": "I4_1/amd", "series": ["Local modes of an interstitial H paired with another defect, in zircon, ZrSiO₄", "Local modes of v_O–H_i in zircon, ZrSiO₄, by charge", "Local modes of v_O–H_i(-3) across hosts"], "method": "Every value is calculated by DFT, and not measured, in the plane-wave PAW program VASP 6.6.1, and is in the meta-GGA r²SCAN unless it's under another method's name. The cell has 96 sites, on the lattice of r²SCAN in our DFT code, with one mean-value k-point, a cutoff of 500 eV and the PAW files H_GW, O_GW_new, Si and Zr_sv_GW. Its charge has a uniform background, and its forces no correction for that. Each run began with a rough one in PBEsol, from neutral atoms, whose mismatch in charge can set off a BRMIX warning there. The form and spin that it starts from were the lowest at this charge in HSE06, in a search of many sites, shapes and spins in our DFT code, on an earlier build, in which this charge is stable for some Fermi levels. That leaves out states whose carrier spreads into the host's bands. Such a search misses a lower form in about 4% of cases. r²SCAN relaxed that start, and moved the light atom (H#1) by ±0.02 Å along three axes. The other force constants began as the perfect supercell's in r²SCAN, with guessed springs for new bonds. Those that a local mode needs were then calculated, by further moves along it, until at least 95% of it lay along calculated moves. That analysis is by our own code. To compare methods, the screened hybrid HSE06 and the GGAs PBEsol and RPBE were each set to relax the defect in that cell, and to move it there along the highest of those modes, up to three (only the highest of a degenerate set), allowing for a small change in their shape. All keep that one lattice. Each method's own would change its values. There is no dispersion term, spin–orbit coupling, temperature or zero-point expansion of the lattice.", "lab_check": "For modes of H, r²SCAN passed a check against 43 measured lines, mostly stretches, in Si, Ge, III–V and II–VI compounds and oxides. Taking the anharmonic fundamental where one is given, it was 3.3% off on average and 12% at worst, and its changes between defects in one host were 15% off, with the right sign in all 61 that were over 3%. Ten of those stretches have only a harmonic value, which was 5% too high on average. With the same anharmonic shifts, HSE06 was about 4% off (mostly too high), PBEsol 6% (mostly too low) and RPBE 3%. Over both H and heavier atoms, 45 isotope shifts were 4.6% off. Most of the measured lines were read in abstracts, reviews and tables, and no mode in a gap of the host's bands was among them.", "known_error": "In 95 defects in oxides, nitrides and other crystals with wide gaps, a cell of about twice this size changed local modes by 0.5% on average and 2.6% at most, but for one that relaxed otherwise. A 2×2×2 k-mesh changed those of about 120 defects by 0.2% on average and 3% at most. Harder PAW files at 950 eV changed 115 defects' modes by 0.5% on average and 7% at most. Moving every atom changed three defects' by at most 0.2%. A mode near a band's edge can count as local in one cell and not in another, and one can be missed if it's weakly localised, above all in a gap, or if it lies mostly on a displaced neighbour. Under 1,000 cm⁻¹ HSE06's values, which come from its forces, are now and then rough. ", "definitions": "A local mode here lies outside the perfect crystal's phonon bands (over 1% above their top, or in a gap and 2.5% clear of them), and has at least 30% of its kinetic energy on the light atoms and their neighbours. The defect's other atoms may have modes of their own, which are given apart, and only where they were calculated and lie over 2% above the bands. The point group is that of the atoms within about 3 Å of the defect, to 0.05 Å. Modes that it makes degenerate are given as one, at their mean, since the cell's shape and its k-points can split them, and can lower the point group too. Wavenumbers are harmonic unless they're called anharmonic, and are for each element's commonest isotope. Whether a mode shows in infrared absorption or Raman scattering isn't calculated. A light atom's force constants and own wavenumbers are with every other atom held, along its three principal axes, and aren't lines of a spectrum. Its quartiles are those of the wavenumbers among which its kinetic energy along that axis is shared once all atoms move. Inside the host's bands these are rough, since they rest mostly on the perfect crystal's force constants, and are no sharp lines. A small v is a vacancy.", "notes": ["In the search this charge was not stable in r²SCAN, so it may not occur in equilibrium."], "structure_in_r²SCAN": {"shape": "One H lies between the sites, with 1 Si at 1.77 Å and 1 Zr at 1.88 Å. A 3-fold site of O is empty, 1.06 Å from the H. Of the host's other atoms, these have drawn together: Zr–Si from 3.63 to 2.58 Å.", "point_group": "C1", "atoms_Å": {"H#1": "0.000 0.000 0.000", "Si#2": "0.704 1.093 -1.200", "Zr#3": "-1.575 1.029 0.017", "O#4": "1.221 -1.162 1.355", "Zr#5": "1.028 1.028 1.635", "O#6": "1.051 -0.164 -2.395", "O#7": "1.119 2.267 -2.421"}, "largest_force_left_eV/Å": 0.01}, "electrons_in_r²SCAN": {"net_spin_μB": 0, "least_gap_within_one_spin_at_the_k_point_eV": 0.85, "energies_of_other_net_spins_above_it_unrelaxed_eV": {"2 μB": 1.0}}, "top_of_the_host's_phonon_bands_in_r²SCAN": "1104 cm⁻¹, from the force constants of a perfect cell of 180 sites. Those lack the long-range field of the longest longitudinal optical waves, which may lie higher, or in a gap. Without that field a gap among the optical bands can also close, and a mode in it then isn't listed.", "local_modes": [{"r²SCAN_wavenumber_cm⁻¹": 1656, "degeneracy": 1, "lies": "50% above the host's phonon bands", "motion": "It mainly stretches Zr#3–H#1.", "shares_of_its_kinetic_energy": {"H#1": 0.99}, "moves_for_a_longest_of_1": {"H#1": "0.74 -0.66 0.14"}, "changes_of_bonds_with_those_moves": {"H#1–Si#2": 0.22, "H#1–Zr#3": 0.98, "H#1–O#4": -0.88, "H#1–Zr#5": -0.14}, "direction_of_H#1's_move": "82° from the c axis", "isotopes_in_r²SCAN": [{"change": "D in place of H at H#1", "wavenumber_cm⁻¹": 1181, "shift_cm⁻¹": -475.2, "ratio_of_H's_to_D's": 1.402}], "by_method_cm⁻¹": {"r²SCAN": 1656, "HSE06": 1676, "PBEsol": 1591, "RPBE": 1611}, "methods'_range_as_%_of_their_mean": 5.2}, {"r²SCAN_wavenumber_cm⁻¹": 1229, "degeneracy": 1, "lies": "11% above the host's phonon bands", "shares_of_its_kinetic_energy": {"H#1": 0.97}, "moves_for_a_longest_of_1": {"H#1": "-0.66 -0.64 0.39"}, "changes_of_bonds_with_those_moves": {"H#1–Si#2": 0.94, "H#1–Zr#3": -0.2, "H#1–O#4": -0.23, "H#1–Zr#5": 0.32}, "direction_of_H#1's_move": "67° from the c axis", "isotopes_in_r²SCAN": [{"change": "D in place of H at H#1", "no_value": "It then mixes with other modes, or no longer counts as local."}], "by_method_cm⁻¹": {"r²SCAN": 1229, "HSE06": 1225, "PBEsol": 1183, "RPBE": 1225}, "methods'_range_as_%_of_their_mean": 3.8}, {"r²SCAN_wavenumber_cm⁻¹": 707, "degeneracy": 1, "lies": "in the gap between the host's phonon bands, from 676 to 869 cm⁻¹, but so near them that the longest longitudinal optical waves, which the cell lacks, may reach it", "shares_of_its_kinetic_energy": {"H#1": 0.55, "O#6": 0.14, "O#7": 0.12, "O#4": 0.05}, "moves_for_a_longest_of_1": {"H#1": "-0.16 -0.39 -0.91", "O#4": "0.03 -0.04 0.06", "O#6": "0.00 -0.13 -0.01", "O#7": "-0.01 0.11 -0.02"}, "changes_of_bonds_with_those_moves": {"H#1–Si#2": -0.29, "H#1–O#4": 0.52, "H#1–Zr#5": 0.93}, "direction_of_H#1's_move": "25° from the c axis", "isotopes_in_r²SCAN": [{"change": "D in place of H at H#1", "no_value": "It then mixes with other modes, or no longer counts as local."}], "by_method_cm⁻¹": {"r²SCAN": 707, "HSE06": 684, "PBEsol": 695, "RPBE": 700}, "methods'_range_as_%_of_their_mean": 3.2}], "light_atoms_in_r²SCAN": [{"atom": "H#1", "neighbours_Å": {"Si#2": 1.769, "Zr#3": 1.881, "O#4": 2.163, "Zr#5": 2.188}, "principal_axes": [{"axis": "-0.74 0.66 -0.14", "force_constant_eV/Å²": 10.0, "own_wavenumber_cm⁻¹": 1646, "quartiles_cm⁻¹": [1660, 1660, 1660]}, {"axis": "0.66 0.64 -0.39", "force_constant_eV/Å²": 5.51, "own_wavenumber_cm⁻¹": 1219, "quartiles_cm⁻¹": [1230, 1230, 1230]}, {"axis": "0.17 0.38 0.91", "force_constant_eV/Å²": 1.71, "own_wavenumber_cm⁻¹": 680, "quartiles_cm⁻¹": [680, 710, 710]}], "harmonic_zero_point_energy_saved_by_D_meV": 64}], "bonds_by_method_Å": {"H#1–Si#2": {"r²SCAN": 1.769, "HSE06": 1.784, "PBEsol": 1.794, "RPBE": 1.764}}, "host_crystal": {"primitive_cell_Å": ["3.3114 3.3114 2.9940", "-3.3114 -3.3114 2.9940", "3.3114 -3.3114 -2.9940"], "supercell_matrices": {"96 sites": [[2, 0, 0], [0, 2, 0], [0, 0, 2]]}}, "run_times": ["r²SCAN relaxation, force constants and local modes, in VASP, in the small cell (96 atoms): 5,917 s on 16 vCPUs (AMD EPYC).", "HSE06 relaxation and displacements, in VASP, in the small cell (96 atoms): 6,055 s on 32 vCPUs (AMD EPYC).", "PBEsol relaxation and displacements, in VASP, in the small cell (96 atoms): 784 s on 16 vCPUs (Intel Xeon).", "RPBE relaxation and displacements, in VASP, in the small cell (96 atoms): 1,117 s on 16 vCPUs (AMD EPYC).", "r²SCAN single point at another spin, in VASP, in the small cell (96 atoms): 588 s on 16 vCPUs (AMD EPYC)."]}